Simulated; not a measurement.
{"material": "Fd-3m TiW(100) [bcc (100)] on Cmce Ba₅Sb₄(001)", "family": "metals on semiconductors and insulators", "design": {"substrate": "Ba5Sb4", "film": "TiW", "fit": 1}, "method": "One abrupt interface between two stoichiometric slabs in vacuum, at 0 K, with the film strained to the substrate. Indices are on the axes of each space group's standard setting. Each crystal was relaxed beforehand in r²SCAN+rVV10 in VASP. The learned potential PET-MAD ranked its faces and endings, and with D3 chose the arrangement, and but for magnetic metals and some other magnets set the film's thinning and inner displacements and each slab's far face, which DFT holds as they are. r²SCAN+rVV10 in our DFT code (PAW, 480 eV, dipole correction) relaxed up to 6 Å on each side of the interface, and the same atoms of each slab alone, for up to three pairs of endings. The values are those of the pair with the highest work of separation less the cost of its two cuts, which is the potential's less what the bare slabs gain in DFT. Band edges are those of the unstrained bulk crystals in HSE06, plus any spin–orbit shift from r²SCAN in VASP, lined up by the atoms' potentials in each slab's middle, and followed to the interface along any field there.", "check_against_measurements": {"summary": "The barriers were compared with published measurements on 249 pairs, whatever face was measured and with a pair's two barriers related by its measured gap, and were 0.45 eV off for electrons and 0.53 for holes (root mean square), with the largest misses on wide gaps. Their differences between two substrates under one metal beat predicting none, though for electrons only narrowly without the gaps of over 5 eV, but those between two metals on one substrate didn't: they were 0.44 eV off against 0.38, though 70% of those measured at 0.2 eV or more had the right sign. The works were compared with those of 62 pairs, mostly from liquid drops on ceramics or glass and then raised by 28% (the median by which the solid metals' calculated surface energies exceed their liquids' measured surface tensions), and were 0.76 J/m² too high on average, most of all on nitrides, SiC and diamond, and their differences were worse than predicting none (1.04 against 0.54 J/m²). The dipole is unchecked. Where two metals' barriers were calculated to differ by 0.65 eV or more, the measured difference was typically a third of that, so a ranking of metals is the calculation's, and may not hold in real contacts. The 25 electron barriers that were calculated at 0.6 eV or less, with 1.5 eV or more for holes, were 0.5 eV too low on average. About a fifth of the library was added after this comparison: most of its magnets, ordered alloys and semimetals, every crystal of over 24 atoms, and those with Pr, Nd or a noble gas. Eleven electron barriers with those metals, seven of them Cr's, were then 0.77 eV off, or 0.43 without Cr on BN, which was 2.2 eV too low. Three more were stopped unfinished.", "properties": {"electron barrier": {"bar": "missed, with an error in a change of substrate of 0.63 eV, against a bar of 0.40 and 1.31 for predicting no change", "least_change_taken_as_resolved": "0.65 eV"}, "hole barrier": {"bar": "missed, with an error in a change of substrate of 0.80 eV, against a bar of 0.40 and 1.71 for predicting no change", "least_change_taken_as_resolved": "0.8 eV"}}, "failed": {"a barrier's change between two metals on one substrate": "an error of 0.44 eV, against a bar of 0.40 and 0.38 for predicting no change", "work of separation": "an error in a change of 1.04 J/m², against a bar of 0.45 and 0.54 for predicting no change"}}, "known_limit": "Against measurements of liquid metals on crystals with a gap, this method's works of separation did worse than predicting no change. They are those of ideal, clean faces, and can be many times the measured ones, above all on diamond, SiC and nitrides. Our DFT code often warns that a k-mesh, which is shifted off Γ, lacks the crystal's symmetry. For 107 bulk crystals with that warning, the HSE06 gaps were within 0.1 eV of VASP's. Its effect on the slabs is untested.", "warnings": ["TiW is a small ordered cell, which stands for a crystal whose mixed atoms are usually disordered.", "Nothing tests how far the two crystals would react in time, or whether this interface could be grown. Other faces, endings or oxygen contents can give very different values."], "caution": "Some of these results are doubtful; see the notes after them.", "substrate": {"formula": "Ba5Sb4", "space_group": "Cmce", "lattice_lengths_A": [17.812, 9.064, 9.107], "face": "(001)", "cells_in_the_ending": 1, "outer_planes_before_relaxing": "Ba₂, Sb at 0.5 Å, BaSb₂ at 1.5 Å, Sb at 2.5 Å", "on_the_relaxed_bare_face": "each element's outermost atom lies at a depth of 0.0 Å for Ba and 0.5 Å for Sb", "hse06_gap_eV": 0.71, "r2scan_rvv10_gap_without_spin_orbit_coupling_eV": 0.46, "spin_orbit_coupling_included": true, "bare_ionisation_energy_eV": 2.47, "bare_electron_affinity_eV": 1.76}, "film": {"formula": "TiW", "space_group": "Fd-3m", "lattice_lengths_A": [6.341, 6.341, 6.341], "face": "(100)", "cells_in_the_ending": 1, "outer_planes_before_relaxing": "TiW, TiW at 1.6 Å", "on_the_relaxed_bare_face": "each element's outermost atom lies at a depth of 0.0 Å for Ti and 0.2 Å for W", "note": "The lattice lengths are the unstrained crystal's, and the bare levels the strained film's.", "bare_work_function_eV": 3.83}, "fit": "4 cells of TiW(100) on 1 of Ba₅Sb₄(001), with [01-1] along [010], in 80.7 Å² and 109 atoms; the film is strained by +1.1% and −0.7% in the plane and −0.2% along its normal", "values": {"electron_barrier_eV": 0.21, "hole_barrier_eV": 0.51, "work_of_separation_J_per_m2": 1.37, "shortest_distance_across_A": 2.78, "interface_dipole_eV": 1.86}, "standard_errors": {}, "definitions": {"electron_barrier_eV": "The substrate's conduction edge less the Fermi level.", "hole_barrier_eV": "The Fermi level less the substrate's valence edge.", "work_of_separation_J_per_m2": "The energy to part the interface into two relaxed slabs, with the film still strained.", "shortest_distance_across_A": "The shortest distance between an atom of the substrate and one of the film.", "interface_dipole_eV": "How far joining raises the film's levels against the substrate's, from where a common vacuum level puts them."}, "search": ["the learned potential PET-MAD, with D3's dispersion, relaxed 32 placings, and has a work of separation of 1.54 J/m² for this one", "Ba₅Sb₄ ends, before relaxing and in one cell of its face, in Ba₂, Sb at 0.5 Å, BaSb₂ at 1.5 Å, Sb at 2.5 Å", "TiW ends, before relaxing and in one cell of its face, in TiW, TiW at 1.6 Å", "TiW's indices are on its ordered cell's axes, and its (100) is the (100) face of its parent bcc"], "other_endings": [], "bonding": "shortest distance across 2.78 Å (W–Sb, the film's atom first); contacts within 1.17 times their covalent radii and 0.7 Å of both atoms' shortest: W–Sb 6.2 per nm² at 2.78–3.51 Å, Ti–Sb 7.4 per nm² at 2.80–3.15 Å, Ti–Ba 3.7 per nm² at 2.97–3.34 Å, W–Ba 2.5 per nm² at 3.09–3.13 Å", "structure": {"cell_A": [[9.064, 0.0, 0.0], [-4.532, 8.906, 0.0], [0.0, 0.0, 48.0]], "symbols": "Ba Ba Sb Ba Sb Sb Sb Ba Ba Ba Ba Sb Ba Sb Sb Sb Ba Ba Ba Ba Sb Ba Sb Sb Sb Ba Ba Ba Ba Sb Ba Sb Sb Sb Ba Ba Ba Ba Sb Ba Sb Sb Sb Ba Ba Ti W Ti W Ti W Ti W Ti W Ti W Ti W Ti W Ti W Ti W Ti W Ti W Ti W Ti W Ti W Ti W Ti W Ti W Ti W Ti W Ti W Ti W Ti W Ti W Ti W Ti W Ti W Ti W Ti W Ti W Ti W Ti W", "substrate_atoms": 45, "positions_from_the_learned_potential_A": [[1.31, 6.17, 7.1], [5.84, 2.75, 7.11], [3.6, 0.01, 7.49], [0.12, 0.01, 8.34], [-0.19, 3.47, 8.36], [4.34, 5.45, 8.36], [5.65, 0.0, 9.51], [2.87, 2.6, 9.94], [-1.65, 6.31, 9.94], [7.5, 2.56, 11.46], [2.97, 6.34, 11.46], [1.02, 0.0, 11.9], [4.53, 0.0, 12.93], [-0.0, 5.37, 12.93], [4.53, 3.54, 12.93], [8.04, 0.0, 13.96], [-2.99, 6.3, 14.44], [1.54, 2.6, 14.44], [1.54, 6.3, 15.98], [6.07, 2.6, 15.98], [3.51, 0.0, 16.46], [0.0, 0.0, 17.49], [0.0, 3.54, 17.49], [4.53, 5.37, 17.49], [5.56, 0.0, 18.52], [2.99, 2.6, 19.0], [-1.54, 6.3, 19.0], [7.52, 2.6, 20.53], [2.99, 6.3, 20.53], [1.02, 0.0, 21.01], [4.53, 0.0, 22.04], [-0.0, 5.37, 22.04], [4.53, 3.54, 22.04], [8.04, 0.0, 23.07], [-3.02, 6.34, 23.43], [1.6, 2.54, 23.42], [1.62, 6.54, 24.99], [6.22, 2.53, 25.09], [-1.09, 8.89, 25.18], [-4.35, 8.74, 26.55], [-0.18, 3.13, 27.8], [4.56, 5.35, 26.6], [6.28, 0.54, 28.21], [3.21, 2.46, 27.43], [-1.37, 6.44, 27.54], [-0.32, 2.97, 40.9], [1.96, 0.74, 40.65], [1.95, 2.97, 39.33], [-0.31, 0.74, 39.31], [1.95, 0.74, 37.74], [-0.31, 2.97, 37.7], [-0.31, 0.74, 36.14], [1.95, 2.97, 36.14], [-0.32, 2.97, 34.58], [1.96, 0.73, 34.58], [1.99, 2.96, 33.01], [-0.36, 0.74, 33.02], [1.92, 0.75, 31.52], [-0.35, 2.95, 31.47], [-0.19, 0.75, 29.78], [1.81, 2.93, 30.14], [4.21, 2.97, 40.9], [6.49, 0.74, 40.65], [6.49, 2.97, 39.33], [4.22, 0.74, 39.31], [6.49, 0.74, 37.74], [4.22, 2.97, 37.7], [4.22, 0.74, 36.14], [6.49, 2.97, 36.14], [4.24, 2.97, 34.57], [6.48, 0.75, 34.57], [6.46, 2.97, 32.92], [4.25, 0.75, 32.98], [6.49, 0.75, 31.31], [4.25, 2.98, 31.31], [4.08, 0.64, 29.94], [6.59, 2.96, 29.89], [-0.32, 7.43, 40.9], [1.96, 5.19, 40.65], [1.95, 7.42, 39.33], [-0.31, 5.19, 39.31], [1.95, 5.2, 37.74], [-0.31, 7.42, 37.7], [-0.31, 5.2, 36.14], [1.95, 7.42, 36.14], [-0.31, 7.43, 34.58], [1.96, 5.2, 34.57], [1.96, 7.44, 32.97], [-0.33, 5.2, 33.01], [2.03, 5.15, 31.46], [-0.29, 7.4, 31.4], [-0.03, 5.06, 29.91], [1.94, 7.34, 29.99], [4.21, 7.43, 40.9], [-2.57, 5.19, 40.65], [-2.58, 7.42, 39.33], [4.22, 5.19, 39.31], [-2.58, 5.2, 37.74], [4.22, 7.42, 37.7], [4.22, 5.2, 36.14], [-2.58, 7.42, 36.14], [4.22, 7.41, 34.58], [-2.58, 5.19, 34.56], [-2.58, 7.39, 32.98], [4.25, 5.18, 32.97], [-2.56, 5.21, 31.27], [4.18, 7.43, 31.42], [4.24, 5.41, 29.6], [-2.69, 7.58, 30.12]], "relaxed_positions_A": [[1.31, 6.17, 7.1], [5.84, 2.75, 7.11], [3.6, 0.01, 7.49], [0.12, 0.01, 8.34], [-0.19, 3.47, 8.36], [4.34, 5.45, 8.36], [5.65, 0.0, 9.51], [2.87, 2.6, 9.94], [-1.65, 6.31, 9.94], [7.5, 2.56, 11.46], [2.97, 6.34, 11.46], [1.02, 0.0, 11.9], [4.53, 0.0, 12.93], [0.0, 5.37, 12.93], [4.53, 3.54, 12.93], [8.04, 0.0, 13.96], [-2.99, 6.3, 14.44], [1.54, 2.6, 14.44], [1.54, 6.3, 15.98], [6.07, 2.6, 15.98], [3.51, 0.0, 16.46], [0.0, 0.0, 17.49], [0.0, 3.54, 17.49], [4.53, 5.37, 17.49], [5.56, 0.0, 18.52], [2.99, 2.6, 19.0], [-1.54, 6.3, 19.0], [7.52, 2.6, 20.53], [2.99, 6.3, 20.53], [1.02, 0.0, 21.01], [4.53, 0.0, 22.04], [0.0, 5.37, 22.04], [4.53, 3.54, 22.04], [8.04, 0.0, 23.07], [-3.01, 6.35, 23.46], [1.59, 2.54, 23.43], [1.68, 6.57, 25.01], [6.24, 2.5, 25.08], [-1.11, 8.89, 25.17], [-4.31, 8.74, 26.63], [-0.21, 3.11, 27.95], [4.65, 5.35, 26.64], [6.25, 0.55, 28.2], [3.16, 2.53, 27.4], [-1.28, 6.47, 27.61], [-0.34, 2.97, 40.92], [1.94, 0.73, 40.67], [1.94, 2.96, 39.34], [-0.33, 0.74, 39.33], [1.94, 0.74, 37.76], [-0.33, 2.96, 37.72], [-0.33, 0.74, 36.15], [1.94, 2.96, 36.15], [-0.34, 2.97, 34.59], [1.94, 0.74, 34.61], [1.96, 2.97, 32.97], [-0.36, 0.73, 33.01], [1.9, 0.75, 31.48], [-0.38, 2.95, 31.45], [-0.26, 0.73, 29.81], [1.84, 2.95, 30.16], [4.2, 2.97, 40.92], [6.48, 0.73, 40.67], [6.47, 2.96, 39.34], [4.2, 0.74, 39.33], [6.47, 0.74, 37.76], [4.2, 2.96, 37.72], [4.2, 0.74, 36.15], [6.47, 2.96, 36.15], [4.21, 2.96, 34.57], [6.47, 0.74, 34.59], [6.45, 2.98, 32.91], [4.23, 0.74, 32.98], [6.46, 0.74, 31.33], [4.24, 2.99, 31.34], [4.09, 0.66, 29.97], [6.53, 2.96, 29.9], [-0.34, 7.42, 40.92], [1.94, 5.19, 40.67], [1.94, 7.41, 39.34], [-0.33, 5.19, 39.33], [1.94, 5.19, 37.76], [-0.33, 7.42, 37.72], [-0.33, 5.19, 36.15], [1.94, 7.42, 36.15], [-0.32, 7.41, 34.59], [1.95, 5.2, 34.6], [1.94, 7.42, 32.98], [-0.35, 5.2, 32.99], [2.02, 5.17, 31.45], [-0.31, 7.39, 31.43], [-0.07, 5.11, 29.95], [1.92, 7.36, 30.02], [4.2, 7.42, 40.92], [-2.59, 5.19, 40.67], [-2.6, 7.41, 39.34], [4.2, 5.19, 39.33], [-2.59, 5.19, 37.76], [4.2, 7.42, 37.72], [4.2, 5.19, 36.15], [-2.59, 7.42, 36.15], [4.2, 7.41, 34.59], [-2.6, 5.19, 34.58], [-2.59, 7.39, 32.98], [4.23, 5.17, 32.97], [-2.58, 5.19, 31.29], [4.16, 7.42, 31.45], [4.26, 5.35, 29.62], [-2.74, 7.57, 30.15]], "largest_force_eV_per_A": 0.053}, "notes_on_the_results": {"warnings": ["The joined cell has rearranged, moving an atom of Sb in Ba₅Sb₄ by 1.4 Å, and another search could end elsewhere."]}, "run_times": ["structure search with the learned potential PET-MAD and D3 (109 atoms): 153 s on 16 vCPUs (AMD EPYC).", "r²SCAN+rVV10 potentials and edges of a bulk crystal in our DFT code (18 atoms): 13 s on 16 vCPUs (AMD EPYC).", "HSE06 band edges of a bulk crystal in our DFT code (18 atoms): 25 s on 16 vCPUs (AMD EPYC).", "r²SCAN+rVV10 relaxation of a slab in our DFT code, 3 runs (45 to 109 atoms): 51 to 301 s each on 16 vCPUs (AMD EPYC).", "r²SCAN+rVV10 single point of a slab in our DFT code, 3 runs (45 to 109 atoms): 55 to 334 s each on 16 vCPUs (AMD EPYC)."]}